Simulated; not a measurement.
{"formula": "Hg3PaCl6", "space_group": "C2/m", "property": "orbital make-up of the electronic states", "method": {"name": "r²SCAN+rVV10, with Löwdin's projections of the states", "program": "our DFT code", "known_error": "In our tests on 61 crystals, our DFT code and VASP agreed within 0.05 eV on a centre and 1 point on a share nine times in ten, but another choice of orbitals often changes a share by 10 to 60% of itself, and typically moves a centre by 0.1 eV, or by 0.3 for an early metal's d and 0.7 for a metal's p."}, "notes": ["Our DFT code projects the states on free atoms' orbitals, made orthogonal by Löwdin's method, and our own script averages over energy, so counts and shares are approximate.", "A shell's centre is the mean energy of the middle 80% of its filled states, over all its element's atoms, and its marks are the means around their 10% and 90% points. Its count includes its share of the bonds, so a formally empty shell has one too.", "Energies are from the Fermi level, and states are counted down to −12 eV, or −17 for Hg 5d, Pa 6d and Cl 3p. A shell may have gaps between its marks, so its centre is a mean and needn't be a level. Weight in a distant band can pull a mark far out, and the centre too.", "In reality the 5f states of Pa are much changed by spin–orbit coupling and by correlation, which are left out, so their figures are only a rough guide.", "Densities of states are of both spins, and are converged to about 5%, except beside narrow peaks and in dips. Those at the Fermi level are averaged over about 0.1 eV, so beside a steep edge they take in its tail.", "The d shell of Pa is wide enough to take in part of the neighbours' states, so its weight in the filled states and at the Fermi level can be too high.", "These states are calculated without spin–orbit coupling, which would split Hg 5d.", "The remaining notes are on the crystal's structure and ground state.", "Few compounds of Pa have been made, so a missing competing phase is likelier than usual."], "caution": "Some of these results are doubtful; see the notes after them.", "structure": {"cell": {"a": 11.348, "b": 8.954, "c": 8.058, "beta": 128.97}, "sites": [["Hg", "2a", 0, 0, 0], ["Hg", "4i", 0.0092, 0, 0.3408], ["Pa", "2d", 0, 0.5, 0.5], ["Cl", "4i", 0.4132, 0, 0.7225], ["Cl", "8j", 0.1965, 0.2968, 0.7382]], "relaxed_in": "r²SCAN+rVV10", "starting_structure": "a guess, made by putting other elements into another crystal's structure, and relaxing or resizing it with learned potentials"}, "values": {"filled_shells": {"Hg 5d": {"electrons_per_atom": 10.0, "centre_eV": -6.36, "lower_mark_eV": -7.5, "upper_mark_eV": -5.5}, "Pa 6d": {"electrons_per_atom": 2.5, "centre_eV": null, "lower_mark_eV": null, "upper_mark_eV": -3.7}, "Pa 5f": {"electrons_per_atom": 1.6, "centre_eV": -3.31, "lower_mark_eV": -4.0, "upper_mark_eV": -2.7}, "Cl 3p": {"electrons_per_atom": 5.3, "centre_eV": -3.6, "lower_mark_eV": -4.9, "upper_mark_eV": -2.6}}, "states_at_the_fermi_level_per_eV_per_atom": 0.071, "mean_states_per_eV_per_atom_in_ranges_from_the_fermi_level": {"−1.5 to 0 eV": 0.066, "−0.3 to 0 eV": 0.065, "0 to 0.3 eV": 0.09, "0 to 1.5 eV": 0.97}, "shares_at_the_fermi_level_percent": {"Pa 5f": 11, "Cl 3p": 4, "Hg 5d": 2, "Pa 6d": 1, "the rest": 83}, "states_at_the_fermi_level_per_eV_per_atom_of_its_element": {"Hg 5d": 0.004, "Pa 6d": 0.008, "Pa 5f": 0.076, "Cl 3p": 0.004}}, "ground_state": {"method": "r²SCAN+rVV10", "program": "our DFT code", "energy_above_hull_meV_per_atom": 0, "magnetic_order": "none"}, "notes_on_the_results": {"notes": ["Part of Pa 6d lies far down, among the s bands, which pull its lower mark down to −16.0 eV, and can pull its centre too, which comes out at −6.76 eV, so neither is given as a value.", "Within 1.5 eV of the Fermi level the density of states, per eV and atom and averaged over about 0.1 eV, is highest (2.92) at +0.85 eV. It stays above half of that from +0.78 to +0.97 eV. Within 1.5 eV of the Fermi level it is lowest (0.011) at the lower end of that range.", "The rest of the states lies in shells that aren't named, such as most elements' outer s, or in no orbital, as between the atoms. At the Fermi level it is so large that the named shells are a poor description. Most metals' empty p shells aren't projected on, so their neighbours' counts and shares take in part of that weight.", "The remaining notes are on the crystal's structure and ground state.", "The crystal's relaxation began in space group P2_1/c with 20 atoms in the primitive cell, and ended within 0.03 Å of the higher symmetry of space group C2/m.", "r²SCAN puts the filled 5f levels of protactinium too high and the empty ones too low, which can close a gap. Such salts are usually insulators, so the real crystal may well have a gap."]}, "run_times": {"this_property": ["Our DFT code, r²SCAN+rVV10 single point with density of states (20 atoms, 80 k-points, 8×8×8 k-mesh for the density of states): 2.1 min on 16 vCPUs (Intel Xeon)."]}}